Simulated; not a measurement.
{"formula": "Zn3Ta14S24", "space_group": "P1", "property": "band gap", "method": {"name": "HSE06, without phonons or spin–orbit coupling, but for the values that name the coupling", "program": "dft", "known_error": "In our tests on 27 semiconductors to which it gave under 1 eV, HSE06 missed the measured gap by 0.2 eV on average."}, "notes": ["HSE06's band edges were sought on its k-mesh, at points where the ground state's bands lie at or near their edges, and where its own levels pointed to a narrower gap. So a place that symmetry doesn't fix is usually taken from those bands, and is only rough.", "The change that spin–orbit coupling makes to the gap is from HSE06 made self-consistent with it.", "Coordinates of k are in the reciprocal axes of the conventional cell."], "caution": "Some of these results are doubtful; see the notes after them.", "structure": {"cell": {"a": 6.67, "b": 8.801, "c": 13.108, "alpha": 92.09, "beta": 97.8, "gamma": 101.48}, "sites": [["Zn", "1a", 0, 0, 0], ["Zn", "1a", 0.1808, 0.6464, 0.0014], ["Zn", "1a", 0.5901, 0.4174, 0.933], ["Ta", "1a", 0.0283, 0.3955, 0.715], ["Ta", "1a", 0.0736, 0.0046, 0.2247], ["Ta", "1a", 0.2016, 0.064, 0.7119], ["Ta", "1a", 0.2342, 0.6767, 0.2298], ["Ta", "1a", 0.3631, 0.7298, 0.7074], ["Ta", "1a", 0.396, 0.34, 0.2249], ["Ta", "1a", 0.52, 0.4019, 0.7114], ["Ta", "1a", 0.5627, 0.0075, 0.2218], ["Ta", "1a", 0.6564, 0.0593, 0.4698], ["Ta", "1a", 0.6913, 0.0632, 0.7145], ["Ta", "1a", 0.7365, 0.678, 0.2277], ["Ta", "1a", 0.8528, 0.724, 0.7087], ["Ta", "1a", 0.8974, 0.3422, 0.2227], ["Ta", "1a", 0.9387, 0.3454, 0.4691], ["S", "1a", 0.0419, 0.6004, 0.5884], ["S", "1a", 0.0492, 0.799, 0.347], ["S", "1a", 0.1189, 0.6334, 0.8292], ["S", "1a", 0.1406, 0.4363, 0.1037], ["S", "1a", 0.2078, 0.4617, 0.3486], ["S", "1a", 0.212, 0.2709, 0.591], ["S", "1a", 0.2761, 0.2923, 0.8367], ["S", "1a", 0.317, 0.1119, 0.1], ["S", "1a", 0.3813, 0.1334, 0.346], ["S", "1a", 0.3858, 0.9435, 0.5867], ["S", "1a", 0.4508, 0.9606, 0.8321], ["S", "1a", 0.483, 0.7747, 0.1037], ["S", "1a", 0.5435, 0.6053, 0.5878], ["S", "1a", 0.5509, 0.8034, 0.349], ["S", "1a", 0.6172, 0.6398, 0.8346], ["S", "1a", 0.6407, 0.4435, 0.1063], ["S", "1a", 0.7053, 0.2799, 0.595], ["S", "1a", 0.7079, 0.4637, 0.3459], ["S", "1a", 0.7879, 0.2958, 0.8365], ["S", "1a", 0.8036, 0.1101, 0.1015], ["S", "1a", 0.885, 0.9415, 0.5921], ["S", "1a", 0.8869, 0.1257, 0.3419], ["S", "1a", 0.9517, 0.9611, 0.8288], ["S", "1a", 0.9703, 0.7687, 0.1005]], "relaxed_in": "r²SCAN", "starting_structure": "a guess, made by putting other elements into another crystal's structure, and relaxing or resizing it with learned potentials"}, "values": {"band_gap_eV": 0.08, "gap_type": "indirect", "valence_top_at": "Γ", "conduction_bottom_at": "near k = (−0.37, 0.18, 0.22)", "least_direct_gap_eV": 0.29, "least_direct_gap_at": "Γ", "band_gap_with_spin_orbit_eV": 0.08, "least_direct_gap_with_spin_orbit_eV": 0.3}, "ground_state": {"method": "r²SCAN", "program": "dft", "energy_above_hull_meV_per_atom": 3, "band_gap_eV": 0.0, "band_gap_with_spin_orbit_eV": 0.0, "magnetic_order": "none"}, "notes_on_the_results": {"notes": ["In so narrow a gap the coupling may have inverted the bands, which this calculation doesn't check.", "The remaining notes are on the crystal's structure and ground state.", "The ground state's bands, in r²SCAN, touch or overlap only slightly, and that functional can close a real gap."]}, "run_times": {"this_property": ["HSE06 single point with band energies, 4 runs (41 atoms): from 79 s (12 k-points, bands at 7 k-points) to 1.9 min (18 k-points, bands at 9 k-points) on 32 vCPUs (AMD EPYC), summing to 6.5 min.", "HSE06 single point, 2 runs (41 atoms): 53 s (12 k-points) and 55 s (18 k-points) on 32 vCPUs (AMD EPYC).", "HSE06+SOC single point with band energies, 2 runs (41 atoms, 18 k-points): 27 min (bands at 1 k-point) and 55 min (bands at 7 k-points) on 16 vCPUs (Intel Xeon).", "Together these used 26 vCPU-hours."]}}